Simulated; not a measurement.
{"series": "Al clusters on Ir(111)", "what_changes": "the number of atoms", "about": "These values are gathered from the members' own records, and the series may have further members that aren't given here. A pair of members is compared in the methods that have both. The methods disagree on it if two put it in opposite orders, each by more than any stated margin, and it's otherwise too close to tell if one is within that margin. Signs are counted likewise. A percentage is null where the mean size is within the margin. Agreement between methods doesn't show that they're right.", "quantities": [{"quantity": "binding of the last atom, against a lone adatom, in eV", "methods_and_checks": ["Slab DFT in our DFT code, on the lowest flat and heaped clusters that a search with learned potentials and DFT found. Each semilocal method relaxed those, and any hybrid's or VASP's values are single points. A positive binding is a gain. One that breaks or much stretches a bond of the slab counts as reacted, and is used only where no other was found, or where most clusters react. A cluster is heaped if an atom sits on top of others, or stands over 1.2 Å above one and clearly further from the slab, so an upright one counts. Any other is called flat, and can be tilted, puckered or even three-dimensional. Either may be a saddle. This method missed our own marks against measurements. In r²SCAN+rVV10, dimers' binding on metals had a median error of 47% (0.09 eV; always guessing the measured median gives 34%), too strong in 6 of 14, with the right sign in 10 of 11 changes over 0.1 eV. Lone atoms' binding, nearly all on metals, had a median error of 26% (0.53 eV; always guessing the measured median gives 15%), too strong in 21 of 26, with the right sign in 48 of 62 changes over 0.1 eV. Whether the flat cluster of six is the lower gave the observed wetting in 50 of 59 pairs, and wrongly said 'wets' in 9 and 'does not wet' in 0, while guessing that metals alone are wetted gets 50. No nitride, silica or passivated face was among these. The search can miss a form's lowest cluster, and the slab, its mesh or a sheet's cell can be too small. A search of twice the effort from another seed, on 25 random pairs whose surface mostly stays intact, ended over 0.1 eV lower for 8 of 129 structures and as much higher for 1 (by at most 1.2 eV, or 11% of that one's binding against free atoms). It found 6 forms that the first hadn't, and missed 3. With a denser mesh (and a metal one layer thicker) or a wider sheet, the binding per atom of 12 clusters of four against free atoms moved by at most 0.09 eV (2%). Heaped less flat moved by at most 0.11 eV (10% of its mean size), but for one case whose new search missed the lowest heap, by 2.0 eV."], "members": [{"member": "2 atoms", "r²SCAN+rVV10": 0.05, "RPBE": 0.08, "PBEsol": 0.07}, {"member": "3 atoms", "r²SCAN+rVV10": 0.45, "RPBE": 0.43, "PBEsol": 0.44}, {"member": "4 atoms", "r²SCAN+rVV10": 0.11, "RPBE": 0.12, "PBEsol": 0.12}, {"member": "5 atoms", "note": "Its own record lists doubts.", "r²SCAN+rVV10": 0.23, "RPBE": 0.26, "PBEsol": 0.28}, {"member": "6 atoms", "note": "Its own record lists doubts.", "r²SCAN+rVV10": 0.53, "RPBE": 0.49, "PBEsol": 0.5}], "agreement": {"margin": 0.05, "all methods": {"on_each_member's_sign": {"agree": 4, "disagree": 0, "too_close_to_tell": 1}, "on_each_pair's_order": {"agree": 9, "disagree": 0, "too_close_to_tell": 1}}, "RPBE against r²SCAN+rVV10": {"on_each_member's_sign": {"agree": 4, "disagree": 0, "too_close_to_tell": 1}, "on_each_pair's_order": {"agree": 9, "disagree": 0, "too_close_to_tell": 1}, "mean_difference": 0.002, "mean_absolute_difference_as_percent_of_the_mean_size": 9.5, "mean_absolute_difference_in_changes_between_members_as_percent_of_their_mean_size": 14.6}, "PBEsol against r²SCAN+rVV10": {"on_each_member's_sign": {"agree": 4, "disagree": 0, "too_close_to_tell": 1}, "on_each_pair's_order": {"agree": 9, "disagree": 0, "too_close_to_tell": 1}, "mean_difference": 0.008, "mean_absolute_difference_as_percent_of_the_mean_size": 8.8, "mean_absolute_difference_in_changes_between_members_as_percent_of_their_mean_size": 14.6}}}, {"quantity": "energy per atom over the bulk metal, in eV", "methods_and_checks": ["Slab DFT in our DFT code, on the lowest flat and heaped clusters that a search with learned potentials and DFT found. Each semilocal method relaxed those, and any hybrid's or VASP's values are single points. A positive binding is a gain. One that breaks or much stretches a bond of the slab counts as reacted, and is used only where no other was found, or where most clusters react. A cluster is heaped if an atom sits on top of others, or stands over 1.2 Å above one and clearly further from the slab, so an upright one counts. Any other is called flat, and can be tilted, puckered or even three-dimensional. Either may be a saddle. This method missed our own marks against measurements. In r²SCAN+rVV10, dimers' binding on metals had a median error of 47% (0.09 eV; always guessing the measured median gives 34%), too strong in 6 of 14, with the right sign in 10 of 11 changes over 0.1 eV. Lone atoms' binding, nearly all on metals, had a median error of 26% (0.53 eV; always guessing the measured median gives 15%), too strong in 21 of 26, with the right sign in 48 of 62 changes over 0.1 eV. Whether the flat cluster of six is the lower gave the observed wetting in 50 of 59 pairs, and wrongly said 'wets' in 9 and 'does not wet' in 0, while guessing that metals alone are wetted gets 50. No nitride, silica or passivated face was among these. The search can miss a form's lowest cluster, and the slab, its mesh or a sheet's cell can be too small. A search of twice the effort from another seed, on 25 random pairs whose surface mostly stays intact, ended over 0.1 eV lower for 8 of 129 structures and as much higher for 1 (by at most 1.2 eV, or 11% of that one's binding against free atoms). It found 6 forms that the first hadn't, and missed 3. With a denser mesh (and a metal one layer thicker) or a wider sheet, the binding per atom of 12 clusters of four against free atoms moved by at most 0.09 eV (2%). Heaped less flat moved by at most 0.11 eV (10% of its mean size), but for one case whose new search missed the lowest heap, by 2.0 eV."], "members": [{"member": "2 atoms", "r²SCAN+rVV10": -1.05, "RPBE": -0.82, "PBEsol": -0.93}, {"member": "3 atoms", "r²SCAN+rVV10": -1.19, "RPBE": -0.96, "PBEsol": -1.07}, {"member": "4 atoms", "r²SCAN+rVV10": -1.18, "RPBE": -0.94, "PBEsol": -1.06}, {"member": "5 atoms", "note": "Its own record lists doubts.", "r²SCAN+rVV10": -1.19, "RPBE": -0.96, "PBEsol": -1.08}, {"member": "6 atoms", "note": "Its own record lists doubts.", "r²SCAN+rVV10": -1.26, "RPBE": -1.01, "PBEsol": -1.13}], "agreement": {"margin": 0.04, "all methods": {"on_each_member's_sign": {"agree": 5, "disagree": 0}, "on_each_pair's_order": {"agree": 7, "disagree": 0, "too_close_to_tell": 3}}, "RPBE against r²SCAN+rVV10": {"on_each_member's_sign": {"agree": 5, "disagree": 0}, "on_each_pair's_order": {"agree": 7, "disagree": 0, "too_close_to_tell": 3}, "mean_difference": 0.236, "mean_absolute_difference_as_percent_of_the_mean_size": 20.1, "mean_absolute_difference_in_changes_between_members_as_percent_of_their_mean_size": 11.6}, "PBEsol against r²SCAN+rVV10": {"on_each_member's_sign": {"agree": 5, "disagree": 0}, "on_each_pair's_order": {"agree": 7, "disagree": 0, "too_close_to_tell": 3}, "mean_difference": 0.12, "mean_absolute_difference_as_percent_of_the_mean_size": 10.2, "mean_absolute_difference_in_changes_between_members_as_percent_of_their_mean_size": 9.3}}}, {"quantity": "heaped less flat, for the whole cluster (positive if flat is lower), in eV", "methods_and_checks": ["Slab DFT in our DFT code, on the lowest flat and heaped clusters that a search with learned potentials and DFT found. Each semilocal method relaxed those, and any hybrid's or VASP's values are single points. A positive binding is a gain. One that breaks or much stretches a bond of the slab counts as reacted, and is used only where no other was found, or where most clusters react. A cluster is heaped if an atom sits on top of others, or stands over 1.2 Å above one and clearly further from the slab, so an upright one counts. Any other is called flat, and can be tilted, puckered or even three-dimensional. Either may be a saddle. This method missed our own marks against measurements. In r²SCAN+rVV10, dimers' binding on metals had a median error of 47% (0.09 eV; always guessing the measured median gives 34%), too strong in 6 of 14, with the right sign in 10 of 11 changes over 0.1 eV. Lone atoms' binding, nearly all on metals, had a median error of 26% (0.53 eV; always guessing the measured median gives 15%), too strong in 21 of 26, with the right sign in 48 of 62 changes over 0.1 eV. Whether the flat cluster of six is the lower gave the observed wetting in 50 of 59 pairs, and wrongly said 'wets' in 9 and 'does not wet' in 0, while guessing that metals alone are wetted gets 50. No nitride, silica or passivated face was among these. The search can miss a form's lowest cluster, and the slab, its mesh or a sheet's cell can be too small. A search of twice the effort from another seed, on 25 random pairs whose surface mostly stays intact, ended over 0.1 eV lower for 8 of 129 structures and as much higher for 1 (by at most 1.2 eV, or 11% of that one's binding against free atoms). It found 6 forms that the first hadn't, and missed 3. With a denser mesh (and a metal one layer thicker) or a wider sheet, the binding per atom of 12 clusters of four against free atoms moved by at most 0.09 eV (2%). Heaped less flat moved by at most 0.11 eV (10% of its mean size), but for one case whose new search missed the lowest heap, by 2.0 eV."], "members": [{"member": "4 atoms", "r²SCAN+rVV10": 1.77, "RPBE": 1.39, "PBEsol": 1.67}, {"member": "5 atoms", "note": "Its own record lists doubts.", "r²SCAN+rVV10": 1.68, "RPBE": 1.34, "PBEsol": 1.6}, {"member": "6 atoms", "note": "Its own record lists doubts.", "r²SCAN+rVV10": 2.03, "RPBE": 1.61, "PBEsol": 1.89}], "agreement": {"margin": 0.05, "all methods": {"on_each_member's_sign": {"agree": 3, "disagree": 0}, "on_each_pair's_order": {"agree": 2, "disagree": 0, "too_close_to_tell": 1}}, "RPBE against r²SCAN+rVV10": {"on_each_member's_sign": {"agree": 3, "disagree": 0}, "on_each_pair's_order": {"agree": 2, "disagree": 0, "too_close_to_tell": 1}, "mean_difference": -0.38, "mean_absolute_difference_as_percent_of_the_mean_size": 20.8, "mean_absolute_difference_in_changes_between_members_as_percent_of_their_mean_size": 22.9}, "PBEsol against r²SCAN+rVV10": {"on_each_member's_sign": {"agree": 3, "disagree": 0}, "on_each_pair's_order": {"agree": 3, "disagree": 0}, "mean_difference": -0.107, "mean_absolute_difference_as_percent_of_the_mean_size": 5.8, "mean_absolute_difference_in_changes_between_members_as_percent_of_their_mean_size": 17.1}}}]}